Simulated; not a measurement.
{"property": "how strain changes a point defect's energies", "host": "wurtzite ZnO", "formula": "ZnO", "defect": "Ag on a site of Zn paired with N on a site of O", "symbol": "Ag_Zn–N_O", "method": "Plane-wave PAW DFT, in a supercell of 300 sites with one k-point at Γ, Gaussian smearing of 0.01 eV and no symmetry, at 0 K and without vibrations, dispersion or spin–orbit coupling. Each charge starts from its own lowest site, structure and spin, which a search of many sites, rebonded shapes and random moves had found in r²SCAN and HSE06, without strain and with an older build. HSE06 relaxed the atoms to 0.005 eV/Å without strain, and to 0.01 at each strain of the series. DD-r²SCAN and r²SCAN each moved the atoms again, without strain. Each method has its own lattice and elastic constants, and its cutoff's middle is 510 eV in HSE06, 570 eV in DD-r²SCAN and 570 eV in r²SCAN. DD-r²SCAN is a dielectric-dependent global hybrid on r²SCAN, whose 23.1% of exact exchange is the inverse of r²SCAN's optical permittivity. Each relaxed cell was searched for lower electronic states, with an open shell's net spin held. A strained one starts from the unstrained structure and magnetic order, so another form may come lower under strain. Dipoles come from the stress less the perfect supercell's, averaged over the defect's own symmetry. Charged formation energies have Kumagai and Oba's correction, with r²SCAN's static permittivity and its slope in the strain. Their dipoles take the band edge's own slope, in place of the program's estimated offset.", "known_error": "Against measurements, and as a share of their mean size, HSE06 missed the volumes of 12 dopants in Si, Ge, GaAs and diamond by 20% on average, the pressure shifts of 16 levels in Si, Ge, GaAs and InP by 19%, and the traceless dipoles of 6 defects in Si and diamond by 26%, with every clear sign right. Most of those levels' shifts are largely the band's own. No other host was checked, and so no oxide or nitride.", "definitions": "Strain and stress are positive in tension. The conventional cell's a lies along x and its b in the plane of x and y, and tensors are listed as xx, yy, zz, yz, xz and xy. The elastic dipole is minus the formation energy's slope in the strain, with the atoms' chemical potentials fixed. The relaxation volume is that energy's slope in the pressure, where 1 Å³ is 6.24 meV/GPa. It's the crystal's change of volume at a fixed number of sites. An atom's listed neighbours are only its nearest, and may leave out bonds that are over about a tenth longer. A charged defect's values depend on where its electrons go, and have the Fermi level tied to the valence band's top unless they name the conduction band. Where a strain splits either edge, dipoles and slopes take its mean, while the series takes the highest valence state and the lowest conduction one. Under biaxial strain the crystal is a film on the named plane with a free face, and under uniaxial stress a bar along the named direction with free sides, both by linear elasticity. Planes or directions that are alike in HSE06 are listed apart where another method tells them apart. They may be alike only by chance. Otherwise that method's state has less symmetry, or a slight distortion was averaged away in HSE06, and then which of them is singled out is arbitrary. Slopes are for the printed orientation under each equivalent plane or direction. The series takes at each sign the one that lowers the energy most, as if the defect could turn. Each charge is oriented and turned by itself, so the difference of two charges' printed slopes needn't be a level's. The values hold only for the printed form and its copies under the host's symmetry. Any form on an unlike site or along an unlike bond (basal instead of along c, or the reverse) wasn't strained, though it can lie close in energy and have slopes of the other sign.", "notes": ["By the search it can also take the charge +3, at which it wasn't strained."], "host_crystal": {"space_group": "P6_3mc", "a_b_c_Å": {"HSE06": [3.249, 3.249, 5.221], "DD-r²SCAN": [3.226, 3.226, 5.176], "r²SCAN": [3.236, 3.236, 5.211]}, "volume_per_atom_Å3": {"HSE06": 11.94, "DD-r²SCAN": 11.66, "r²SCAN": 11.81}, "bulk_modulus_GPa": {"HSE06": 145, "DD-r²SCAN": 158, "r²SCAN": 150}, "elastic_constants_in_HSE06_GPa": {"C11": 213, "C12": 121, "C13": 105, "C33": 219, "C44": 43, "C66": 46}, "band_gap_eV": {"HSE06": 2.52, "DD-r²SCAN": 3.41, "r²SCAN": 1.26}, "gap_under_pressure_meV_per_GPa": {"HSE06": 16.1, "DD-r²SCAN": 15.4, "r²SCAN": 10.3}, "dipole_to_add_per_unit_charge_for_the_conduction_band_in_HSE06_eV": [1.6, 1.6, 3.6, 0.0, 0.0, 0.0]}, "states": [{"charge": 2, "net_spin_μB": 2, "structure_in_HSE06": {"point_group_within_0.04_Å": "m", "in_words": "One Ag has 1 N at 2.14 Å, 2 O at 2.25 Å and 1 Zn at 2.93 Å, and lies 0.73 Å from a site of Zn, which in the perfect crystal has 4 neighbours at a mean 1.98 Å. One N lies between the sites, with 1 O at 1.25 Å, 1 Zn at 2.06 Å and 1 Ag at 2.14 Å. A site of O, which in the perfect crystal has 4 neighbours at a mean 1.98 Å, is empty, with 1 Ag at 1.52 Å and 3 Zn at 2.44 to 2.52 Å from its middle. The host's other largest moves are Zn by 0.53 Å, Zn by 0.46 Å, Zn by 0.46 Å and O by 0.44 Å. The largest moments, in μB, are 1.01 on N, 0.52 on O and 0.16 on Ag.", "nearest_atoms_Å": ["Ag -0.53 0.31 -0.71", "N -0.26 0.15 1.41", "O -1.21 0.70 2.00", "Zn 1.15 -0.66 2.67", "O -0.81 2.54 -0.77", "O -2.60 -0.56 -0.77", "Zn 0.78 -2.77 0.10", "Zn 2.78 0.71 0.10", "Zn 0.79 -0.46 -3.21"]}, "Bader_charges_and_volumes_in_HSE06": "Ag +0.62 e and 20.1 Å³; N -0.10 e and 11.5 Å³; the perfect host's O -1.31 e and 13.4 Å³; the perfect host's Zn +1.31 e and 10.4 Å³", "elastic_dipole_eV": {"HSE06": [25.2, 24.5, 19.0, -0.6, 1.1, -0.6], "DD-r²SCAN": [25.8, 24.7, 19.6, -0.5, 0.9, -0.9], "r²SCAN": [23.3, 22.3, 17.6, -0.4, 0.7, -0.8]}, "relaxation_volume_Å3": {"HSE06": 25.1, "DD-r²SCAN": 23.5, "r²SCAN": 22.4}, "relaxation_volume_with_the_Fermi_level_at_the_conduction_band_Å3": {"HSE06": 30.3, "DD-r²SCAN": 28.5, "r²SCAN": 25.7}, "slopes_of_the_formation_energy": {"meV_per_%_of_biaxial_strain": {"(0 0 1)": {"HSE06": -315, "DD-r²SCAN": -303, "r²SCAN": -278}}, "meV_per_%_of_strain_under_uniaxial_stress": {"[1 0 0], [0 1 0]": {"HSE06": -94, "DD-r²SCAN": -91, "r²SCAN": -80}, "[1 1 0]": {"HSE06": -78, "DD-r²SCAN": -67, "r²SCAN": -60}}}}, {"charge": 0, "net_spin_μB": 2, "structure_in_HSE06": {"point_group_within_0.04_Å": "m", "in_words": "One Ag has 1 N at 2.03 Å and 3 O at 2.15 to 2.26 Å, and lies 0.17 Å from a site of Zn, which in the perfect crystal has 4 neighbours at a mean 1.98 Å. One N has 3 Zn at 1.98 to 2.10 Å and 1 Ag at 2.03 Å, and lies 0.18 Å from a site of O, which in the perfect crystal has 4 neighbours at a mean 1.98 Å. The largest moments, in μB, are 0.93 on N, 0.46 on Ag and 0.10 on O.", "nearest_atoms_Å": ["Ag 0.01 -0.09 -1.01", "N -0.01 0.09 1.01", "Zn -1.72 0.96 1.50", "Zn 1.71 0.96 1.50", "Zn 0.00 -1.95 1.51", "O 0.00 -2.08 -1.83", "O 1.78 1.03 -1.80", "O -1.78 1.03 -1.79"]}, "Bader_charges_and_volumes_in_HSE06": "Ag +0.82 e and 17.0 Å³; N -1.00 e and 13.3 Å³", "elastic_dipole_eV": {"HSE06": [8.7, 6.5, 5.9, 0.9, 0.0, 0.0], "DD-r²SCAN": [9.7, 7.2, 6.8, 1.0, 0.0, 0.0], "r²SCAN": [7.1, 6.1, 5.5, 0.5, -0.8, -0.9]}, "relaxation_volume_Å3": {"HSE06": 7.7, "DD-r²SCAN": 8.0, "r²SCAN": 6.6}, "slopes_of_the_formation_energy": {"meV_per_%_of_biaxial_strain": {"(0 0 1)": {"HSE06": -95, "DD-r²SCAN": -100, "r²SCAN": -76}}, "meV_per_%_of_strain_under_uniaxial_stress": {"[1 0 0]": {"HSE06": -43, "DD-r²SCAN": -46, "r²SCAN": -27}, "[1 1 0]": {"HSE06": -19, "DD-r²SCAN": -18, "r²SCAN": -5}, "[0 1 0]": {"HSE06": -19, "DD-r²SCAN": -18, "r²SCAN": -27}}}}, {"charge": -1, "net_spin_μB": 1, "structure_in_HSE06": {"point_group_within_0.04_Å": "3m", "in_words": "One Ag has 1 N at 2.15 Å and 3 O at 2.26 Å, and lies on a site of Zn, which in the perfect crystal has 4 neighbours at a mean 1.98 Å. One N has 3 Zn at 1.93 Å and 1 Ag at 2.15 Å, and lies 0.20 Å from a site of O, which in the perfect crystal has 4 neighbours at a mean 1.98 Å. The largest moments, in μB, are 0.51 on N and 0.25 on Ag.", "nearest_atoms_Å": ["Ag 0.00 0.00 -1.07", "N 0.00 0.00 1.08", "Zn 1.63 0.94 1.48", "Zn -1.63 0.94 1.48", "Zn 0.00 -1.89 1.48", "O 1.85 1.07 -1.82", "O -1.85 1.07 -1.82", "O 0.00 -2.14 -1.82"]}, "Bader_charges_and_volumes_in_HSE06": "Ag +0.68 e and 17.8 Å³; N -1.23 e and 13.5 Å³", "elastic_dipole_eV": {"HSE06": [7.9, 7.9, 5.7, 0.0, 0.0, 0.0], "DD-r²SCAN": [8.5, 8.5, 6.1, 0.0, 0.0, 0.0], "r²SCAN": [7.3, 7.3, 4.9, 0.0, 0.0, 0.0]}, "relaxation_volume_Å3": {"HSE06": 7.9, "DD-r²SCAN": 7.8, "r²SCAN": 6.9}, "relaxation_volume_with_the_Fermi_level_at_the_conduction_band_Å3": {"HSE06": 5.3, "DD-r²SCAN": 5.3, "r²SCAN": 5.2}, "slopes_of_the_formation_energy": {"meV_per_%_of_biaxial_strain": {"(0 0 1)": {"HSE06": -104, "DD-r²SCAN": -108, "r²SCAN": -96}}, "meV_per_%_of_strain_under_uniaxial_stress": {"[1 0 0], [1 1 0], [0 1 0]": {"HSE06": -29, "DD-r²SCAN": -29, "r²SCAN": -25}}}}], "levels": [{"transition": "(+2/0)", "notes": ["These charges' lowest forms are different centres, on unlike sites, along unlike axes or with their parts exchanged. So this level and its shifts hold only if the defect can move from one to the other.", "In r²SCAN it lies outside the gap."], "above_the_valence_band_eV": {"HSE06": 1.03, "DD-r²SCAN": 1.28, "r²SCAN": -0.18}, "growth_of_its_distance_from_the_valence_band_meV_per_GPa": {"HSE06": -54, "DD-r²SCAN": -48, "r²SCAN": -49}, "growth_of_its_distance_from_the_conduction_band_meV_per_GPa": {"HSE06": 71, "DD-r²SCAN": 64, "r²SCAN": 60}}, {"transition": "(0/-1)", "above_the_valence_band_eV": {"HSE06": 1.29, "DD-r²SCAN": 1.69, "r²SCAN": 0.69}, "growth_of_its_distance_from_the_valence_band_meV_per_GPa": {"HSE06": 1, "DD-r²SCAN": -1, "r²SCAN": 2}, "growth_of_its_distance_from_the_conduction_band_meV_per_GPa": {"HSE06": 15, "DD-r²SCAN": 17, "r²SCAN": 9}}], "agreement_of_the_methods": "Each of the defect's volumes and slopes has 3 methods. Of the 17 that aren't close to zero, they agree on every sign, and their range is a median 15% of the largest size. They agree on the order of the charges' volumes.", "series_in_HSE06": {"hydrostatic_pressure": {"volume_change_%": [-1.5, 0.0, 1.5], "pressure_GPa": [2.25, 0.0, -2.1], "band_gap_eV": [2.559, 2.524, 2.489], "charge_+2": {"change_in_formation_energy_meV": [334, 0, -342], "the_same_at_the_conduction_band_meV": [404, 0, -412], "mean_distance_from_Ag_to_its_1_nearest_N_Å": [2.131, 2.144, 2.158], "mean_distance_from_N_to_its_1_nearest_O_Å": [1.247, 1.249, 1.25]}, "charge_0": {"change_in_formation_energy_meV": [105, 0, -105], "mean_distance_from_Ag_to_its_1_nearest_N_Å": [2.018, 2.026, 2.035], "mean_distance_from_N_to_its_3_nearest_Zn_Å": [2.006, 2.023, 2.042]}, "charge_-1": {"change_in_formation_energy_meV": [106, 0, -105], "mean_distance_from_Ag_to_its_1_nearest_N_Å": [2.141, 2.153, 2.166], "mean_distance_from_N_to_its_3_nearest_Zn_Å": [1.921, 1.929, 1.938]}, "(+2/0)_between_different_centres_above_the_valence_band_eV": [0.919, 1.033, 1.152], "(0/-1)_above_the_valence_band_eV": [1.292, 1.291, 1.29]}, "biaxial_strain_on_(0 0 1)": {"strain_%": [-2.0, -1.0, 0.0, 1.0, 2.0], "stress_GPa": [-4.88, -2.39, 0.0, 2.27, 4.43], "volume_change_per_unit_strain": 1.04, "band_gap_eV": [2.508, 2.519, 2.524, 2.523, 2.516], "rise_of_the_valence_top_beyond_its_mean_slope_meV": [2, 1, 0, 1, 3], "charge_+2": {"change_in_formation_energy_meV": [558, 298, 0, -330, -686], "the_same_at_the_conduction_band_meV": [526, 288, 0, -332, -702], "mean_distance_from_Ag_to_its_1_nearest_N_Å": [2.155, 2.15, 2.144, 2.139, 2.133], "mean_distance_from_N_to_its_1_nearest_O_Å": [1.245, 1.247, 1.249, 1.25, 1.252]}, "charge_0": {"change_in_formation_energy_meV": [166, 91, 0, -99, -206], "mean_distance_from_Ag_to_its_1_nearest_N_Å": [2.003, 2.017, 2.026, 2.036, 2.046], "mean_distance_from_N_to_its_3_nearest_Zn_Å": [1.99, 2.007, 2.023, 2.043, 2.066]}, "charge_-1": {"change_in_formation_energy_meV": [195, 101, 0, -106, -214], "mean_distance_from_Ag_to_its_1_nearest_N_Å": [2.127, 2.142, 2.153, 2.164, 2.174], "mean_distance_from_N_to_its_3_nearest_Zn_Å": [1.912, 1.92, 1.929, 1.938, 1.948]}, "(+2/0)_between_different_centres_above_the_valence_band_eV": [0.837, 0.93, 1.033, 1.148, 1.273], "(0/-1)_above_the_valence_band_eV": [1.319, 1.301, 1.291, 1.284, 1.283]}, "uniaxial_stress_along_[1 0 0]_unless_another_is_named": {"strain_%": [-1.0, 0.0, 1.0], "stress_GPa": [-1.33, 0.0, 1.3], "volume_change_per_unit_strain": 0.29, "band_gap_eV": [2.506, 2.524, 2.507], "rise_of_the_valence_top_beyond_its_mean_slope_meV": [17, 0, 16], "charge_+2": {"direction": ["[1 1 0]", null, "[1 0 0]"], "change_in_formation_energy_meV": [107, 0, -66], "the_same_at_the_conduction_band_meV": [71, 0, -100], "mean_distance_from_Ag_to_its_1_nearest_N_Å": [2.147, 2.144, 2.144], "mean_distance_from_N_to_its_1_nearest_O_Å": [1.247, 1.249, 1.249]}, "charge_0": {"direction": ["[1 1 0]", null, "[1 0 0]"], "change_in_formation_energy_meV": [8, 0, -44], "mean_distance_from_Ag_to_its_1_nearest_N_Å": [2.022, 2.026, 2.03], "mean_distance_from_N_to_its_3_nearest_Zn_Å": [2.015, 2.023, 2.029]}, "charge_-1": {"change_in_formation_energy_meV": [11, 0, -47], "mean_distance_from_Ag_to_its_1_nearest_N_Å": [2.151, 2.153, 2.157], "mean_distance_from_N_to_its_3_nearest_Zn_Å": [1.927, 1.929, 1.932]}, "(+2/0)_between_different_centres_above_the_valence_band_eV": [0.984, 1.033, 1.044], "(0/-1)_above_the_valence_band_eV": [1.293, 1.291, 1.288]}}, "run_times": ["HSE06 relaxation and search for lower states of the perfect supercell, in the DFT code (300 atoms): 42 s on one H200.", "HSE06 relaxation and search for lower states, in the DFT code, 3 runs (300 atoms): 56 to 72 s each on one H100.", "HSE06 relaxations and searches for lower states under strain of the perfect supercell, in the DFT code, 4 runs (300 atoms): 83 to 149 s each on one H200.", "HSE06 relaxations and searches for lower states under strain, in the DFT code, 3 runs (300 atoms): 347 to 533 s each on one H100.", "DD-r²SCAN relaxation and search for lower states of the perfect supercell, in the DFT code (300 atoms): 66 s on one H200.", "DD-r²SCAN relaxation and search for lower states, in the DFT code, 3 runs (300 atoms): 89 to 137 s each on one H100.", "r²SCAN relaxation and search for lower states of the perfect supercell, in the DFT code (300 atoms): 86 s on 32 vCPUs (AMD EPYC).", "r²SCAN relaxation and search for lower states, in the DFT code, 3 runs (300 atoms): 266 to 511 s each on 32 vCPUs (AMD EPYC 9755, Intel Xeon 6975P-C)."]}